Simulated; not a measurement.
{"subject": "Diffusion of the W interstitial along the (114)[1-10] symmetric tilt boundary of WSi2 (C11b)", "series": ["Interstitials diffusing along the (114)[1-10] symmetric tilt boundary of WSi2 (C11b), in which the moving element changes", "Diffusion of the W interstitial along grain boundaries of WSi2 (C11b), in which the boundary changes"], "method": "Plane-wave PAW r²SCAN, at a cutoff of 330 eV, with no spin–orbit coupling, zero-point energy, tunnelling or entropy. The periodic cell has 144 sites and one defect, 9.1 Å from its images. Its size is fixed, as are the atoms at its second boundary, 12.0 Å away. The perfect crystal's cell has 81 sites, and meshes that are about as dense. The perfect crystal's lowest form was also relaxed in r²SCAN in a cell of 432 sites. That changes its lowest energy by -0.39 eV in r²SCAN, -0.32 eV in PBEsol and -0.30 eV in RPBE, and the segregation energies count from there. The perfect crystal's barriers are still the smaller cell's. A learned potential proposed the defect's forms and the hops between them, some of several atoms at once, within about 4.5 Å of the boundary. An optimiser of ours then relaxed on r²SCAN's forces the forms that might be lowest, and the forms and saddles of the lowest routes, aiming at 0.03 eV/Å, on 4 k-points and with a Gaussian smearing of 0.25 eV. Those runs had no spin. For some lesser hop it found only a path that stays under the route's top, and no saddle. Hops in which atoms pass from site to site in a ring round the cell, or that take an antisite about half its width from the rest of the defect, were left out. Each relaxed hop was traced from end to end, in steps that move no atom by more than about 1 Å, so a short one may have no points but its ends and its top. No frequencies were calculated. Each energy is a single point on 29 k-points, with a search for lower electronic states, extrapolated from a smearing of 0.15 eV. There the program solves a few k-points and interpolates to the rest, and the search's trials take a coarser mesh. The other methods are such single points on r²SCAN's deciding structures, on 29 k-points, scaled to their own volume of WSi2: PBEsol (330 eV, lengths × 0.9988) and RPBE (330 eV, lengths × 1.011). Lengths, charges and moments are r²SCAN's. A route is a chain of hops that carries the defect on without end, at least partly along the named direction, and its migration barrier is its highest point over that defect's lowest form. Forms with W on the other element's site, beside an extra atom of that, were sought too, and a barrier counts from one if it's lowest. Hops to them weren't sought systematically, though any that turned up count, and that atom wasn't followed away. The clean boundary has the crystal's composition, and a strongly bound defect may mean that a real one doesn't. Each migration barrier counts from the lowest state in its own cell, so where the boundary binds the mover it can have a higher one than the crystal and still carry more.", "known_errors": "In random cases without a gap, a second search, twice as hard and on another potential, changed the easiest direction's value by 0.03 eV on average (2% of the mean value), and by over 0.1 eV in 4 of 32, and the other direction's by 0.02 eV on average (1% of the mean value), and by over 0.1 eV in 3 of 32. In tests, mostly of metals' grain boundaries, a new search in a cell of about twice the area changed the easiest direction's value by 0.15 eV on average (8% of the mean value), and by over 0.1 eV in 7 of 12, and the other direction's by 0.13 eV on average (6% of the mean value), and by over 0.1 eV in 3 of 11. One ordered boundary or interface at 0 K isn't a real one, which is more disordered and has many routes. In MoSi2 and WSi2 a defect's energy can converge slowly with the cell's size. So a weak binding's sign may differ at a lower coverage. ", "lab_check": "Too few measurements could be compared to pass or fail our migration barriers in conducting compounds. The mean error of r²SCAN was 1.56 eV for 3 loosely measured activation energies of guests in films of TiN (205% of their size, with all of ours too high). Such measurements disagree widely, and a film may have open gaps between its grains.", "clean_boundary": {"method": "r²SCAN", "crystal": "C11b", "disorientation_deg": 81.48, "energy_J_m2": 2.038, "excess_volume_A": 0.17, "work_of_separation_J_m2": 3.56, "roomiest_hole_radius_A": 2.04, "roomiest_hole_radius_in_the_bulk_A": 1.74, "repeat_in_coincidence_cells": 1, "found_by": "A search of 1,028 trials on interatomic potentials, ranked by the learned PET-MAD, varied the grains' slide, the boundary's number of atoms and its repeat, at the crystal's composition. r²SCAN relaxed the lowest candidates, and this is the lowest of those that ended soundly, or the simplest that ties with it. Another form lies within 3% of its energy."}, "doubts": ["Some of these results are doubtful; see the notes after them."], "in_the_perfect_crystal": [{"defect": "the W interstitial", "searched": {"PET-MAD": {"starts": 135, "forms": 4, "paths": 828}, "r²SCAN": {"forms": 6, "paths": 6, "further_tops_looked_at": 7}}, "forms": [{"form": "A", "atoms_between_sites": ["Si", "W"], "W_atom_farthest_off_a_site": {"neighbours_A": {"Si": [2.35, 2.36, 2.36, 2.38, 2.73], "W": [2.51, 2.51, 2.81]}, "next_atom_beyond_those_A": 3.3, "Voronoi_volume_A3": 13.1, "from_the_nearest_W_site_A": 2.22}, "host_atoms_well_off_their_sites": 2, "over_the_lowest_form_eV": {"r²SCAN": 0.0}}, {"form": "B", "antisites": ["W on Si"], "atoms_between_sites": ["Si", "Si"], "W_atom_farthest_off_a_site": {"neighbours_A": {"Si": [2.48, 2.48, 2.82, 2.82, 2.82, 2.82], "W": [2.71, 2.71, 2.71, 2.71, 2.92]}, "next_atom_beyond_those_A": 3.19, "Voronoi_volume_A3": 14.7, "from_the_nearest_W_site_A": 2.44}, "host_atoms_well_off_their_sites": 3, "over_the_lowest_form_eV": {"r²SCAN": 0.19}}, {"form": "C", "antisites": ["W on Si"], "atoms_between_sites": ["Si"], "W_atom_farthest_off_a_site": {"neighbours_A": {"Si": [2.58, 2.6, 2.63, 2.63, 2.64, 2.64, 2.64, 3.21, 3.24], "W": [2.63, 2.73, 2.74, 2.74, 2.74]}, "next_atom_beyond_those_A": 4.09, "Voronoi_volume_A3": 13.4, "from_the_nearest_W_site_A": 2.55, "moment_muB": 0.44}, "host_atoms_well_off_their_sites": 2, "over_the_lowest_form_eV": {"r²SCAN": 0.84}}, {"form": "D", "antisites": ["W on Si"], "atoms_between_sites": ["Si", "Si"], "W_atom_farthest_off_a_site": {"neighbours_A": {"Si": [2.4, 2.46, 2.54, 2.67, 2.72, 2.85, 2.87], "W": [2.47, 2.65, 2.7, 2.86, 2.98]}, "next_atom_beyond_those_A": 3.54, "Voronoi_volume_A3": 13.3, "from_the_nearest_W_site_A": 2.21}, "host_atoms_well_off_their_sites": 2, "over_the_lowest_form_eV": {"r²SCAN": 0.94}}, {"form": "E", "antisites": ["W on Si"], "atoms_between_sites": ["Si"], "W_atom_farthest_off_a_site": {"neighbours_A": {"Si": [2.54, 2.55, 2.61, 2.69, 2.7, 2.88, 3.12, 3.15], "W": [2.55, 2.57, 2.75, 2.76, 2.77]}, "next_atom_beyond_those_A": 3.46, "Voronoi_volume_A3": 13.6, "from_the_nearest_W_site_A": 2.43}, "host_atoms_well_off_their_sites": 2, "over_the_lowest_form_eV": {"r²SCAN": 1.75}}, {"form": "F", "atoms_between_sites": ["Si", "Si", "W"], "W_atom_farthest_off_a_site": {"neighbours_A": {"Si": [2.12, 2.12, 2.63, 2.64, 2.64, 2.64], "W": [2.5, 2.5]}, "next_atom_beyond_those_A": 3.17, "Voronoi_volume_A3": 12.4, "from_the_nearest_W_site_A": 2.26, "Bader_charge_e": -1.07}, "host_atoms_well_off_their_sites": 1, "over_the_lowest_form_eV": {"r²SCAN": 1.83}}], "main_hops": [{"hop": 1, "between_forms": ["A", "A"], "atoms_that_move_A": [["Si", 1.45], ["Si", 1.45], ["W", 1.36]], "Si_at_the_top": {"neighbours_A": {"W": [2.28, 2.43, 2.43, 2.51], "Si": [2.34, 2.34, 2.55, 2.71]}, "next_atom_beyond_those_A": 3.21, "Voronoi_volume_A3": 12.5, "Bader_charge_e": 0.24}, "top_over_its_two_ends_eV": {"r²SCAN": [0.74, 0.74]}, "top_over_the_lowest_form_eV": {"r²SCAN": 0.74}}, {"hop": 2, "between_forms": ["A", "D"], "atoms_that_move_A": [["Si", 1.15], ["Si", 0.93]], "Si_at_the_top": {"neighbours_A": {"Si": [2.21, 2.21, 2.24, 2.3], "W": [2.41, 2.42, 2.51]}, "next_atom_beyond_those_A": 2.99, "Voronoi_volume_A3": 11.5}, "top_over_its_two_ends_eV": {"r²SCAN": [0.95, 0.01]}, "top_over_the_lowest_form_eV": {"r²SCAN": 0.95}}, {"hop": 3, "between_forms": ["D", "D"], "atoms_that_move_A": [["Si", 1.56], ["Si", 1.56], ["Si", 0.83], ["Si", 0.83]], "Si_at_the_top": {"neighbours_A": {"Si": [2.22, 2.25, 2.29, 2.32], "W": [2.43, 2.46, 2.49]}, "next_atom_beyond_those_A": 2.99, "Voronoi_volume_A3": 11.9}, "top_over_its_two_ends_eV": {"r²SCAN": [0.71, 0.71]}, "top_over_the_lowest_form_eV": {"r²SCAN": 1.65}}], "lowest_route_in_any_direction": {"hops_in_a_repeat": 4, "repeat_A": 3.21, "highest_hop": 3, "migration_barrier_eV": {"r²SCAN": 1.65, "PBEsol": 1.58, "RPBE": 1.55}}}], "at_the_boundary": [{"defect": "the W interstitial", "searched": {"PET-MAD": {"starts": 299, "forms": 60, "paths": 1255}, "r²SCAN": {"forms": 15, "paths": 12, "further_tops_looked_at": 13}}, "forms": [{"form": "A", "atoms_between_sites": ["W"], "W_atom_farthest_off_a_site": {"height_A": 0.5, "neighbours_A": {"Si": [2.23, 2.37, 2.44, 2.45, 2.46, 2.57, 2.68], "W": [2.58, 2.78]}, "next_atom_beyond_those_A": 3.05, "Voronoi_volume_A3": 12.5, "from_the_nearest_W_site_A": 2.37}, "host_atoms_well_off_their_sites": 1, "over_the_lowest_form_eV": {"r²SCAN": 0.0}}, {"form": "B", "atoms_between_sites": ["Si", "W"], "W_atom_farthest_off_a_site": {"height_A": 0.63, "neighbours_A": {"Si": [2.38, 2.39, 2.49, 2.53, 2.57, 2.59, 2.77], "W": [2.7, 2.73, 2.85, 3.08]}, "next_atom_beyond_those_A": 3.41, "Voronoi_volume_A3": 13.5, "from_the_nearest_W_site_A": 2.57}, "host_atoms_well_off_their_sites": 2, "over_the_lowest_form_eV": {"r²SCAN": 0.05}}, {"form": "C", "antisites": ["W on Si"], "atoms_between_sites": ["Si", "Si", "Si"], "W_atom_farthest_off_a_site": {"height_A": 0.36, "neighbours_A": {"Si": [2.36, 2.43, 2.44, 2.53, 2.57, 2.59], "W": [2.65, 2.73, 2.78, 3.05]}, "next_atom_beyond_those_A": 3.53, "Voronoi_volume_A3": 13.6, "from_the_nearest_W_site_A": 2.51}, "host_atoms_well_off_their_sites": 4, "over_the_lowest_form_eV": {"r²SCAN": 0.1}}, {"form": "D", "antisites": ["W on Si"], "atoms_between_sites": ["Si", "Si"], "W_atom_farthest_off_a_site": {"height_A": 0.56, "neighbours_A": {"Si": [2.27, 2.39, 2.44, 2.46, 2.55, 2.56], "W": [2.58]}, "next_atom_beyond_those_A": 2.86, "Voronoi_volume_A3": 13.3, "from_the_nearest_W_site_A": 2.25}, "host_atoms_well_off_their_sites": 3, "over_the_lowest_form_eV": {"r²SCAN": 0.39}}, {"form": "E", "antisites": ["W on Si"], "atoms_between_sites": ["Si", "Si", "Si"], "W_atom_farthest_off_a_site": {"height_A": 1.51, "neighbours_A": {"Si": [2.34, 2.42, 2.46, 2.64, 2.65, 2.75], "W": [2.62, 2.71, 3.0, 3.03]}, "next_atom_beyond_those_A": 3.36, "Voronoi_volume_A3": 14.2, "from_the_nearest_W_site_A": 2.09, "Bader_charge_e": -0.04}, "host_atoms_well_off_their_sites": 4, "over_the_lowest_form_eV": {"r²SCAN": 0.59}}, {"form": "F", "atoms_between_sites": ["Si", "Si", "W"], "W_atom_farthest_off_a_site": {"height_A": 0.15, "neighbours_A": {"Si": [2.43, 2.45, 2.46, 2.51, 2.58, 2.82, 2.95], "W": [2.56, 2.64, 3.01]}, "next_atom_beyond_those_A": 3.16, "Voronoi_volume_A3": 14.3, "from_the_nearest_W_site_A": 2.41, "Bader_charge_e": 0.17}, "host_atoms_well_off_their_sites": 2, "over_the_lowest_form_eV": {"r²SCAN": 0.67}}, {"form": "G", "atoms_between_sites": ["Si", "W"], "W_atom_farthest_off_a_site": {"height_A": 0.44, "neighbours_A": {"Si": [2.3, 2.38, 2.4, 2.4, 2.47], "W": [2.46]}, "next_atom_beyond_those_A": 2.76, "Voronoi_volume_A3": 13.0, "from_the_nearest_W_site_A": 2.17, "Bader_charge_e": -0.46}, "host_atoms_well_off_their_sites": 2, "over_the_lowest_form_eV": {"r²SCAN": 0.78}}, {"form": "H", "antisites": ["W on Si"], "atoms_between_sites": ["Si", "Si"], "W_atom_farthest_off_a_site": {"height_A": 1.56, "neighbours_A": {"Si": [2.47, 2.48, 2.48, 2.51, 2.74, 2.79, 2.85], "W": [2.63, 2.64, 2.78, 2.96]}, "next_atom_beyond_those_A": 3.11, "Voronoi_volume_A3": 13.7, "from_the_nearest_W_site_A": 2.4, "Bader_charge_e": 0.26}, "host_atoms_well_off_their_sites": 3, "over_the_lowest_form_eV": {"r²SCAN": 0.91}}, {"form": "I", "antisites": ["W on Si"], "atoms_between_sites": ["Si", "Si"], "W_atom_farthest_off_a_site": {"height_A": 0.44, "neighbours_A": {"Si": [2.34, 2.34, 2.57, 2.76, 2.8, 2.9], "W": [2.73, 2.75, 2.8]}, "next_atom_beyond_those_A": 2.95, "Voronoi_volume_A3": 14.7, "from_the_nearest_W_site_A": 2.33}, "host_atoms_well_off_their_sites": 2, "over_the_lowest_form_eV": {"r²SCAN": 1.03}}, {"form": "J", "antisites": ["W on Si"], "atoms_between_sites": ["Si"], "W_atom_farthest_off_a_site": {"height_A": 0.38, "neighbours_A": {"Si": [2.34, 2.34, 2.47, 2.62, 2.85], "W": [2.71, 2.77]}, "next_atom_beyond_those_A": 2.93, "Voronoi_volume_A3": 14.5, "from_the_nearest_W_site_A": 2.56, "Bader_charge_e": 0.03}, "host_atoms_well_off_their_sites": 2, "over_the_lowest_form_eV": {"r²SCAN": 1.05}}, {"form": "K", "antisites": ["W on Si"], "atoms_between_sites": ["Si", "Si"], "W_atom_farthest_off_a_site": {"height_A": 0.42, "neighbours_A": {"Si": [2.34, 2.47, 2.6, 2.76, 2.82, 2.89, 2.97], "W": [2.65, 2.67, 2.87, 2.92]}, "next_atom_beyond_those_A": 3.45, "Voronoi_volume_A3": 14.7, "from_the_nearest_W_site_A": 2.48}, "host_atoms_well_off_their_sites": 2, "over_the_lowest_form_eV": {"r²SCAN": 1.19}}, {"form": "L", "antisites": ["W on Si"], "atoms_between_sites": ["Si", "Si", "Si"], "W_atom_farthest_off_a_site": {"height_A": 0.69, "neighbours_A": {"Si": [2.23, 2.49, 2.5, 2.52, 2.61, 2.81], "W": [2.52, 2.71, 2.95]}, "next_atom_beyond_those_A": 2.97, "Voronoi_volume_A3": 13.6, "from_the_nearest_W_site_A": 2.19, "Bader_charge_e": -0.29}, "host_atoms_well_off_their_sites": 4, "over_the_lowest_form_eV": {"r²SCAN": 1.87}}, {"form": "M", "atoms_between_sites": ["Si", "W"], "W_atom_farthest_off_a_site": {"height_A": 0.61, "neighbours_A": {"Si": [2.3, 2.32, 2.41], "W": [2.46, 2.54]}, "next_atom_beyond_those_A": 2.8, "Voronoi_volume_A3": 13.7, "from_the_nearest_W_site_A": 2.0, "Bader_charge_e": -0.14}, "host_atoms_well_off_their_sites": 2, "over_the_lowest_form_eV": {"r²SCAN": 2.01}}, {"form": "N", "atoms_between_sites": ["W"], "W_atom_farthest_off_a_site": {"height_A": 0.13, "neighbours_A": {"Si": [2.36, 2.38, 2.6, 2.61, 2.64, 2.8], "W": [2.39, 2.45, 2.68]}, "next_atom_beyond_those_A": 3.12, "Voronoi_volume_A3": 13.2, "from_the_nearest_W_site_A": 1.75, "Bader_charge_e": -0.12}, "host_atoms_well_off_their_sites": 1, "over_the_lowest_form_eV": {"r²SCAN": 2.35}}], "main_hops": [{"hop": 1, "between_forms": ["J", "G"], "atoms_that_move_A": [["Si", 1.41], ["W", 0.89]], "Si_at_the_top": {"height_A": 0.0, "neighbours_A": {"W": [2.24, 2.24, 2.41, 2.47], "Si": [2.41, 2.6, 2.66, 2.68]}, "next_atom_beyond_those_A": 3.16, "Voronoi_volume_A3": 12.7, "Bader_charge_e": 0.35}, "top_over_its_two_ends_eV": {"r²SCAN": [0.38, 0.65]}, "top_over_the_lowest_form_eV": {"r²SCAN": 1.43}}, {"hop": 2, "between_forms": ["A", "G"], "atoms_that_move_A": [["W", 1.49], ["Si", 1.25], ["Si", 0.83]], "W_at_the_top": {"height_A": 0.13, "neighbours_A": {"Si": [2.31, 2.31, 2.34, 2.38, 2.42, 2.67], "W": [2.72, 2.73, 2.89]}, "next_atom_beyond_those_A": 3.21, "Voronoi_volume_A3": 12.9, "Bader_charge_e": -0.49}, "top_over_its_two_ends_eV": {"r²SCAN": [1.8, 1.01]}, "top_over_the_lowest_form_eV": {"r²SCAN": 1.8}}, {"hop": 3, "between_forms": ["L", "I"], "atoms_that_move_A": [["Si", 1.79], ["Si", 1.67], ["Si", 0.87]], "Si_at_the_top": {"height_A": 1.02, "neighbours_A": {"W": [2.26, 2.26, 2.43], "Si": [2.34, 2.37]}, "next_atom_beyond_those_A": 2.71, "Voronoi_volume_A3": 12.8, "Bader_charge_e": 0.38}, "top_over_its_two_ends_eV": {"r²SCAN": [0.42, 1.26]}, "top_over_the_lowest_form_eV": {"r²SCAN": 2.29}}, {"hop": 4, "between_forms": ["M", "G"], "atoms_that_move_A": [["W", 2.01], ["Si", 1.35]], "W_at_the_top": {"height_A": 0.49, "neighbours_A": {"Si": [2.27, 2.37, 2.4, 2.73, 2.8], "W": [2.48, 2.53, 2.79]}, "next_atom_beyond_those_A": 3.05, "Voronoi_volume_A3": 13.6, "Bader_charge_e": -0.2}, "top_over_its_two_ends_eV": {"r²SCAN": [0.32, 1.56]}, "top_over_the_lowest_form_eV": {"r²SCAN": 2.34}}, {"hop": 5, "between_forms": ["J", "F"], "atoms_that_move_A": [["Si", 2.21], ["Si", 1.59], ["W", 1.48]], "Si_at_the_top": {"height_A": 0.18, "neighbours_A": {"Si": [2.2, 2.36, 2.92], "W": [2.37, 2.48, 2.6, 2.68, 2.75, 2.88]}, "next_atom_beyond_those_A": 3.23, "Voronoi_volume_A3": 13.7}, "top_over_its_two_ends_eV": {"r²SCAN": [1.33, 1.72]}, "top_over_the_lowest_form_eV": {"r²SCAN": 2.38}}, {"hop": 6, "between_forms": ["K", "N"], "atoms_that_move_A": [["Si", 2.6], ["W", 1.95]], "Si_at_the_top": {"height_A": 0.65, "neighbours_A": {"Si": [2.32, 2.36, 2.53, 2.58, 2.79, 2.92], "W": [2.38, 2.4, 2.46]}, "next_atom_beyond_those_A": 3.36, "Voronoi_volume_A3": 12.9, "Bader_charge_e": -0.09}, "top_over_its_two_ends_eV": {"r²SCAN": [1.32, 0.16]}, "top_over_the_lowest_form_eV": {"r²SCAN": 2.52}}, {"hop": 7, "between_forms": ["M", "N"], "atoms_that_move_A": [["W", 1.52], ["Si", 0.81]], "W_at_the_top": {"height_A": 0.35, "neighbours_A": {"Si": [2.27, 2.41, 2.41, 2.6], "W": [2.43, 2.44, 2.77, 2.86]}, "next_atom_beyond_those_A": 3.15, "Voronoi_volume_A3": 13.4, "Bader_charge_e": -0.31}, "top_over_its_two_ends_eV": {"r²SCAN": [0.73, 0.39]}, "top_over_the_lowest_form_eV": {"r²SCAN": 2.74}}], "lowest_route_along_[1-10]": {"hops_in_a_repeat": 4, "repeat_A": {"[1-10]": 4.54, "[22-1]": 0.0}, "highest_hop": 5, "migration_barrier_eV": {"r²SCAN": 2.38, "PBEsol": 2.27, "RPBE": 2.12}}, "lowest_route_along_[22-1]": {"hops_in_a_repeat": 7, "repeat_A": {"[1-10]": 2.27, "[22-1]": 5.99}, "highest_hop": 7, "migration_barrier_eV": {"r²SCAN": 2.74, "PBEsol": 2.48, "RPBE": 2.34}}}], "result": {"in the perfect crystal": {"migration_barrier_eV": {"r²SCAN": 1.65, "PBEsol": 1.58, "RPBE": 1.55}}, "along [1-10]": {"migration_barrier_eV": {"r²SCAN": 2.38, "PBEsol": 2.27, "RPBE": 2.12}}, "along [22-1]": {"migration_barrier_eV": {"r²SCAN": 2.74, "PBEsol": 2.48, "RPBE": 2.34}}, "segregation_energy_eV_negative_if_bound": {"r²SCAN": -5.66, "PBEsol": -5.56, "RPBE": -5.23}, "easiest_top_over_the_lowest_state_in_the_perfect_crystal_eV": {"r²SCAN": -3.28, "PBEsol": -3.29, "RPBE": -3.11}, "easiest_direction_less_the_perfect_crystal_eV": {"r²SCAN": 0.73, "PBEsol": 0.69, "RPBE": 0.57}, "agreement": "The methods agree on the sign. In r²SCAN, PBEsol and RPBE the migration barrier is higher along the boundary. They span 0.16 eV, or 22% of the largest.", "with_the_segregation_energy_counted": {"about": "That difference plus the segregation energy is the change in the activation energy of the flux that this defect carries, while it's dilute and in equilibrium with the perfect crystal. A strongly bound one soon fills its sites, and then gains less. Another defect may carry more.", "easiest_direction_less_the_perfect_crystal_eV": {"r²SCAN": -4.93, "PBEsol": -4.86, "RPBE": -4.65}, "agreement": "The methods agree on the sign. In r²SCAN, PBEsol and RPBE that flux has a lower activation energy along the boundary. They span 0.28 eV, or 6% of the largest."}, "log10_rates": {"about": "The common logarithm of (kT/h) exp(−E/kT), per second, with that migration barrier as E. The prefactor is assumed, and entropies and correlation are left out, so it may be off by a few powers of ten. It's for a defect that is already there.", "at_100_C": {"easiest direction": {"r²SCAN": -19.3, "PBEsol": -17.8, "RPBE": -15.7, "spread": 3.6}, "perfect crystal": {"r²SCAN": -9.4, "PBEsol": -8.4, "RPBE": -8.0, "spread": 1.4}}, "at_400_C": {"easiest direction": {"r²SCAN": -4.7, "PBEsol": -3.8, "RPBE": -2.7, "spread": 2.0}, "perfect crystal": {"r²SCAN": 0.8, "PBEsol": 1.3, "RPBE": 1.5, "spread": 0.7}}}}, "structures": {"of": "the W interstitial, at the boundary, relaxed in r²SCAN", "cell_A": [[6.8128, -5.9878, 0.0], [6.8128, 5.9878, 0.0], [0.0, 0.0, 24.0096]], "boundary_at_z_A": 12.0, "symbols": "Si Si Si Si Si Si Si Si Si Si Si Si Si Si Si Si Si Si W W W W W W Si Si Si Si Si Si Si Si Si Si Si Si Si Si Si Si Si Si Si Si Si Si Si Si Si Si Si Si Si Si Si Si Si Si Si Si Si Si Si Si Si Si Si Si Si Si Si Si Si Si Si Si Si Si Si Si Si Si Si Si Si Si Si Si Si Si Si Si Si Si Si Si Si Si Si Si Si Si W W W W W W W W W W W W W W W W W W W W W W W W W W W W W W W W W W W W W W W W W W W", "lowest_form_A": [[0.85, 2.56, 0.21], [2.73, 1.5, 1.09], [2.54, 4.21, 1.71], [1.9, 0.11, 22.13], [-0.33, 3.46, 22.42], [2.28, 4.47, 23.36], [5.39, 2.56, 0.21], [7.27, 1.5, 1.09], [7.08, 4.21, 1.71], [6.44, 0.11, 22.13], [4.22, 3.46, 22.42], [6.82, 4.47, 23.36], [9.93, 2.56, 0.21], [11.82, 1.5, 1.09], [11.62, 4.21, 1.71], [10.98, 0.11, 22.13], [8.76, 3.46, 22.42], [11.36, 4.47, 23.36], [0.14, 4.98, 0.59], [4.12, 0.9, 22.95], [4.68, 4.98, 0.59], [8.66, 0.9, 22.95], [9.22, 4.98, 0.59], [13.2, 0.9, 22.95], [0.28, 3.3, 2.58], [0.33, 5.89, 3.06], [2.59, 5.05, 4.09], [0.3, 1.61, 4.53], [2.58, 0.75, 5.53], [2.57, 3.33, 6.02], [0.3, 2.47, 7.01], [0.29, 5.06, 7.5], [2.54, 4.24, 8.5], [0.3, 0.74, 8.96], [0.3, 5.9, 10.03], [2.48, 2.45, 10.28], [-0.14, 1.43, 11.34], [0.98, 3.47, 11.89], [-0.48, 4.55, 13.19], [-0.25, 1.79, 13.72], [1.94, 2.65, 14.63], [1.95, 0.1, 15.12], [-0.3, 0.95, 16.14], [1.99, 4.36, 16.57], [-0.31, 5.23, 17.59], [-0.31, 2.65, 18.07], [1.95, 3.49, 19.08], [1.95, 0.92, 19.56], [-0.32, 1.76, 20.54], [1.92, 5.22, 20.99], [4.82, 3.3, 2.59], [4.87, 5.89, 3.07], [7.13, 5.05, 4.09], [4.85, 1.62, 4.53], [7.12, 0.76, 5.54], [7.12, 3.33, 6.02], [4.83, 2.5, 7.04], [4.84, 5.07, 7.53], [7.08, 4.21, 8.5], [4.84, 0.77, 8.94], [4.84, 5.88, 10.13], [7.09, 2.54, 10.41], [4.76, 1.47, 11.31], [5.98, 3.4, 12.33], [4.35, 4.92, 13.16], [4.62, 1.52, 13.77], [6.62, 2.68, 14.61], [6.57, 0.08, 15.12], [4.22, 0.92, 16.14], [6.51, 4.37, 16.58], [4.24, 5.21, 17.59], [4.23, 2.65, 18.04], [6.49, 3.49, 19.08], [6.5, 0.92, 19.56], [4.23, 1.76, 20.53], [6.46, 5.22, 20.99], [9.36, 3.3, 2.58], [9.41, 5.89, 3.06], [11.67, 5.05, 4.09], [9.39, 1.61, 4.54], [11.66, 0.76, 5.55], [11.66, 3.33, 6.02], [9.38, 2.5, 7.03], [9.38, 5.07, 7.52], [11.62, 4.22, 8.48], [9.39, 0.8, 8.96], [9.43, 5.83, 10.15], [11.59, 2.55, 10.38], [9.12, 1.62, 11.31], [10.53, 3.5, 12.26], [8.62, 4.41, 13.12], [8.9, 1.8, 13.73], [11.1, 2.68, 14.65], [11.07, 0.14, 15.18], [8.8, 0.94, 16.11], [11.05, 4.37, 16.6], [8.77, 5.22, 17.6], [8.77, 2.65, 18.07], [11.03, 3.5, 19.09], [11.04, 0.92, 19.57], [8.77, 1.76, 20.53], [11.0, 5.22, 20.99], [0.38, 0.75, 2.11], [2.58, 2.47, 3.56], [0.32, 4.18, 5.05], [-1.97, 5.91, 6.5], [2.57, 1.62, 8.0], [0.25, 3.32, 9.46], [-1.89, 5.08, 10.88], [1.95, 0.88, 12.68], [2.01, 5.26, 14.14], [-0.29, 3.54, 15.6], [1.96, 1.81, 17.08], [4.22, 0.08, 18.56], [-0.33, 4.36, 20.04], [1.97, 2.64, 21.5], [4.92, 0.75, 2.11], [7.12, 2.47, 3.56], [4.85, 4.18, 5.06], [2.57, 5.9, 6.52], [7.09, 1.64, 8.0], [4.78, 3.36, 9.53], [2.54, 5.17, 10.89], [6.89, 0.98, 12.52], [6.52, 5.26, 14.18], [4.28, 3.48, 15.52], [6.5, 1.8, 17.08], [8.78, 0.08, 18.54], [4.21, 4.36, 20.03], [6.51, 2.64, 21.5], [9.46, 0.75, 2.11], [11.66, 2.46, 3.56], [9.4, 4.18, 5.04], [7.11, 5.9, 6.52], [11.66, 1.63, 8.0], [9.34, 3.37, 9.43], [7.2, 5.05, 10.94], [11.22, 1.18, 12.62], [10.93, 5.17, 14.18], [8.79, 3.52, 15.62], [11.06, 1.8, 17.1], [13.31, 0.08, 18.55], [8.75, 4.36, 20.05], [11.06, 2.64, 21.51], [3.32, 3.05, 12.5]], "top_of_the_easiest_route_A": [[0.85, 2.56, 0.21], [2.73, 1.5, 1.09], [2.54, 4.21, 1.71], [1.9, 0.11, 22.13], [-0.33, 3.46, 22.42], [2.28, 4.47, 23.36], [5.39, 2.56, 0.21], [7.27, 1.5, 1.09], [7.08, 4.21, 1.71], [6.44, 0.11, 22.13], [4.22, 3.46, 22.42], [6.82, 4.47, 23.36], [9.93, 2.56, 0.21], [11.82, 1.5, 1.09], [11.62, 4.21, 1.71], [10.98, 0.11, 22.13], [8.76, 3.46, 22.42], [11.36, 4.47, 23.36], [0.14, 4.98, 0.59], [4.12, 0.9, 22.95], [4.68, 4.98, 0.59], [8.66, 0.9, 22.95], [9.22, 4.98, 0.59], [13.2, 0.9, 22.95], [0.31, 3.3, 2.56], [0.38, 5.88, 3.04], [2.66, 5.04, 4.06], [0.39, 1.6, 4.5], [2.67, 0.75, 5.53], [2.68, 3.32, 5.98], [0.44, 2.46, 6.93], [0.44, 5.05, 7.4], [2.72, 4.18, 8.44], [0.48, 0.84, 9.0], [0.5, 5.92, 9.85], [2.46, 2.6, 10.6], [-1.13, 0.14, 11.85], [0.82, 4.67, 11.83], [-0.64, 4.19, 13.4], [-0.5, 1.76, 13.95], [1.84, 2.73, 14.56], [1.82, 0.12, 15.12], [-0.42, 0.93, 16.22], [1.86, 4.37, 16.61], [-0.4, 5.24, 17.64], [-0.4, 2.65, 18.15], [1.88, 3.5, 19.1], [1.89, 0.93, 19.58], [-0.36, 1.76, 20.56], [1.88, 5.22, 21.01], [4.85, 3.3, 2.56], [4.93, 5.88, 3.03], [7.21, 5.05, 4.07], [4.92, 1.6, 4.5], [7.22, 0.75, 5.5], [7.22, 3.32, 5.98], [4.95, 2.45, 7.0], [4.97, 4.99, 7.37], [7.22, 4.18, 8.45], [4.96, 0.74, 8.93], [5.06, 5.75, 9.65], [7.21, 2.48, 10.41], [4.48, 1.42, 11.27], [5.9, 3.38, 12.17], [3.98, 4.41, 13.18], [4.14, 1.79, 13.69], [6.38, 2.68, 14.66], [6.39, 0.11, 15.17], [4.11, 0.96, 16.14], [6.39, 4.36, 16.63], [4.13, 5.22, 17.65], [4.14, 2.65, 18.1], [6.42, 3.5, 19.11], [6.43, 0.93, 19.59], [4.18, 1.76, 20.55], [6.43, 5.22, 21.02], [9.4, 3.3, 2.57], [9.47, 5.88, 3.05], [11.74, 5.05, 4.06], [9.47, 1.61, 4.5], [11.76, 0.74, 5.47], [11.76, 3.32, 5.96], [9.51, 2.48, 6.99], [9.49, 5.06, 7.5], [11.77, 4.2, 8.41], [9.57, 0.76, 8.9], [9.57, 5.89, 10.11], [11.78, 2.46, 10.16], [9.15, 1.49, 11.31], [10.55, 3.41, 12.18], [8.63, 4.45, 13.15], [8.57, 1.81, 13.74], [10.9, 2.73, 14.78], [10.91, 0.09, 15.27], [8.65, 0.96, 16.16], [10.93, 4.39, 16.63], [8.68, 5.24, 17.62], [8.68, 2.66, 18.1], [10.96, 3.5, 19.12], [10.97, 0.92, 19.61], [8.72, 1.77, 20.55], [10.96, 5.22, 21.01], [0.42, 0.74, 2.09], [2.64, 2.45, 3.54], [0.4, 4.17, 4.99], [-1.86, 5.9, 6.48], [2.7, 1.61, 7.99], [0.44, 3.41, 9.27], [-1.66, 5.0, 10.85], [-0.04, 2.35, 11.69], [1.79, 5.26, 14.17], [-0.41, 3.52, 15.76], [1.86, 1.81, 17.11], [4.14, 0.09, 18.58], [-0.38, 4.36, 20.07], [1.94, 2.64, 21.53], [4.96, 0.75, 2.09], [7.18, 2.46, 3.54], [4.94, 4.16, 5.0], [2.7, 5.9, 6.46], [7.26, 1.62, 7.98], [4.93, 3.28, 9.42], [2.94, 5.11, 10.86], [6.44, 0.99, 12.74], [6.33, 5.21, 14.17], [4.12, 3.52, 15.63], [6.39, 1.81, 17.13], [8.69, 0.08, 18.59], [4.16, 4.36, 20.07], [6.48, 2.64, 21.53], [9.51, 0.75, 2.09], [11.72, 2.45, 3.53], [9.48, 4.18, 5.02], [7.23, 5.88, 6.48], [11.8, 1.58, 7.88], [9.51, 3.3, 9.46], [7.39, 4.98, 10.87], [10.83, 1.06, 13.04], [10.9, 5.25, 14.16], [8.64, 3.55, 15.64], [10.93, 1.8, 17.18], [13.23, 0.08, 18.6], [8.7, 4.36, 20.07], [11.03, 2.64, 21.54], [2.0, 0.95, 12.62]]}, "notes_on_the_results": {"doubts": ["For the W interstitial, at the boundary: its route along [1-10] passes a form with an atom on another element's site, and such routes weren't sought systematically.", "For the W interstitial, at the boundary: its route along [22-1] passes a form with an atom on another element's site, and such routes weren't sought systematically.", "For the W interstitial, in the perfect crystal: its route in any direction passes a form with an atom on another element's site, and such routes weren't sought systematically."]}, "run_times": ["search for forms and paths on the learned potential PET-MAD (145 atoms): 8,110 s on 16 vCPUs (AMD EPYC).", "r²SCAN relaxations of forms, paths and saddles in the DFT code, 42 runs (82 to 145 atoms): 37 to 2,960 s each on 8 vCPUs (AMD EPYC, Intel Xeon).", "search for forms and paths on the learned potential PET-MAD, 17 runs (82 to 145 atoms): 49 to 1,948 s each on 8 vCPUs (AMD EPYC, Intel Xeon).", "r²SCAN single point, with a search for lower electronic states, in the DFT code, 21 runs (145 atoms): 275 to 695 s each on 16 vCPUs (AMD EPYC, Intel Xeon).", "PBEsol stresses of the perfect crystal, for its lattice, in the DFT code (3 atoms): 22 s on 16 vCPUs (AMD EPYC).", "PBEsol single point, with a search for lower electronic states, in the DFT code, 4 runs (145 atoms): 134 to 527 s each on 16 vCPUs (AMD EPYC, Intel Xeon).", "RPBE stresses of the perfect crystal, for its lattice, in the DFT code (3 atoms): 25 s on 16 vCPUs (AMD EPYC).", "RPBE single point, with a search for lower electronic states, in the DFT code, 4 runs (145 atoms): 166 to 323 s each on 16 vCPUs (AMD EPYC, Intel Xeon).", "r²SCAN single point, with a search for lower electronic states, in the DFT code (144 atoms): 21 s on one H200.", "PBEsol single point, with a search for lower electronic states, in the DFT code (144 atoms): 18 s on one H200.", "RPBE single point, with a search for lower electronic states, in the DFT code, 3 runs (144 to 433 atoms): 20 to 31 s each on one H100.", "r²SCAN single point, with a search for lower electronic states, in the DFT code, 11 runs (81 to 82 atoms): 187 to 1,083 s each on 8 vCPUs (AMD EPYC, Intel Xeon).", "PBEsol single point, with a search for lower electronic states, in the DFT code, 4 runs (81 to 82 atoms): 87 to 208 s each on 8 vCPUs (AMD EPYC, Intel Xeon).", "RPBE single point, with a search for lower electronic states, in the DFT code, 4 runs (81 to 82 atoms): 119 to 269 s each on 8 vCPUs (AMD EPYC, Intel Xeon).", "r²SCAN relaxation (82 atoms): 35 s on 8 vCPUs (AMD EPYC).", "r²SCAN relaxation (433 atoms): 20 s on one H100.", "r²SCAN single point, with a search for lower electronic states, in the DFT code, 2 runs (432 to 433 atoms): 51 to 75 s each on one H100.", "PBEsol single point, with a search for lower electronic states, in the DFT code, 2 runs (432 to 433 atoms): 20 to 29 s each on one H100."]}